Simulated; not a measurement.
{"formula": "NbWMn4", "space_group": "P-3m1", "property": "plasma frequency and Fermi velocity", "method": {"name": "r²SCAN", "program": "The DFT code and BoltzTraP2 26.3.1", "known_error": "In our tests on 28 metals, its plasma frequencies missed the measured ones by 13% in the median and were mostly too high, most of all in the magnets Fe and FeSn, at 1.7 and 2.6 times the measured."}, "notes": ["BoltzTraP2 interpolated the bands from 3540 irreducible k-points. The sums over the Fermi surface are at 300 K, without spin–orbit coupling, averaged over magnetic domains. The plasma frequency is Drude's, unscreened. All electrons are taken to have one mean free path λ, which isn't calculated. Correlations that make electrons heavier are left out.", "These are the figures of the magnetic order that is given, and can change much with that order.", "The remaining notes are on the crystal's structure and ground state.", "A non-collinear magnetic order, of which none was calculated, may be lower.", "r²SCAN can give a metal moments that are too large, or that the real one lacks, and can choose the wrong order."], "caution": "The crystal's structure or ground state is in some doubt; see the notes after the results.", "structure": {"cell": {"a": 4.949, "c": 7.916}, "sites": [["Nb", "2d", "1/3", "2/3", 0.0758], ["W", "2d", "1/3", "2/3", 0.4359], ["Mn", "1a", 0, 0, 0], ["Mn", "1b", 0, 0, 0.5], ["Mn", "6i", 0.1726, 0.8274, 0.7461]], "relaxed_in": "r²SCAN", "starting_structure": "a guess, made by putting other elements into another crystal's structure, and relaxing or resizing it with learned potentials"}, "values": {"plasma_frequency_eV": 1.53, "rms_fermi_velocity_1e5_m_per_s": 1.31, "resistivity_times_mean_free_path_1e-16_ohm_m2": 29.9, "lowest_plasma_frequency_eV": 1.29, "highest_plasma_frequency_eV": 1.93, "resistivity_times_mean_free_path_along_best_axis_1e-16_ohm_m2": 20.6, "resistivity_times_mean_free_path_along_worst_axis_1e-16_ohm_m2": 38.6}, "ground_state": {"method": "r²SCAN", "program": "dft", "energy_above_hull_meV_per_atom": 58, "magnetic_order": "antiferromagnetic"}, "notes_on_the_results": {"notes": ["The plasma frequency is 1.29 eV in the ab plane and 1.93 along c, with a root mean square of 1.53. On their own k-mesh, these sums have 0.73 states per eV and atom at the Fermi level.", "The resistivity times λ is 38.6 × 10⁻¹⁶ Ω m² in the ab plane and 20.6 along c, with a harmonic mean of 29.9.", "The remaining notes are on the crystal's structure and ground state.", "In its magnetic order, a distortion strains the crystal by up to 0.9% and shifts atoms by up to 0.07 Å, which is averaged out in the structure that is given."]}, "run_times": {"this_property": ["r²SCAN single point with band energies, 30 runs (24 atoms, 280 k-points, spin-polarised): from 72 s (bands at 70 k-points) to 2.6 min (bands at 272 k-points) on 16 vCPUs (AMD EPYC), summing to 60 min.", "BoltzTraP2, band interpolation and Boltzmann transport, 4 runs (24 atoms, 28 bands): from 5 s (70 irreducible k-points) to 13 s (1,264 irreducible k-points) on 4 vCPUs (AMD EPYC), summing to 31 s.", "BoltzTraP2, band interpolation and Boltzmann transport (24 atoms, 28 bands, 3,540 irreducible k-points): 42 s on 32 vCPUs (AMD EPYC).", "Together these used 16 vCPU-hours."]}}